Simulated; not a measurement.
{"formula": "CdMnPoO6", "space_group": "P-31c", "property": "effective masses", "method": {"name": "r²SCAN without spin–orbit coupling or phonons, as the bare bands' conductivity masses, averaged over each edge's carriers at 300 K", "program": "The DFT code and BoltzTraP2 26.3.1"}, "notes": ["A carrier's mass is the harmonic mean over directions.", "The distance to the next band is the least at one k-point, among the states within 0.1 eV of the edge.", "The masses are averaged over magnetic domains.", "Spin–orbit coupling on its heavy atoms can change the masses markedly.", "The moments are held in their order, which a real crystal may have lost at 300 K. Another order, even of nearly the same energy, can halve or double a heavy mass.", "The remaining notes are on the crystal's structure and ground state.", "Nearly all the compounds of Po from which the hull is built are copies of like elements' compounds, so a missing competing phase is likelier than usual.", "A non-collinear magnetic order, of which none was calculated, may be lower.", "r²SCAN can choose the wrong magnetic order, or give one to a crystal that really has none."], "caution": "Some of these results are doubtful; see the notes after them.", "values": {"electron_mass_mₑ": 0.57, "electron_masses_by_direction_mₑ": {"in the ab plane": 0.48, "along c": 0.91}, "electron_density_of_states_mass_mₑ": 0.56, "effective_density_of_conduction_states_at_300_K_per_cm3": 1e+19, "distance_to_the_next_conduction_band_of_its_spin_eV": 0.28, "hole_mass_mₑ": 3.9, "hole_masses_by_direction_mₑ": {"in the ab plane": 4.5, "along c": 3.1}, "hole_density_of_states_mass_mₑ": 4.6, "effective_density_of_valence_states_at_300_K_per_cm3": 2.4e+20, "distance_to_the_next_valence_band_of_its_spin_eV": 0.06}, "structure": {"cell": {"a": 5.194, "c": 9.63}, "sites": [["Cd", "2b", 0, 0, 0], ["Mn", "2c", "1/3", "2/3", 0.25], ["Po", "2d", "2/3", "1/3", 0.25], ["O", "12i", 0.0233, 0.3778, 0.1381]], "relaxed_in": "r²SCAN", "starting_structure": "a guess, made by putting other elements into another crystal's structure, with its cell estimated from like compounds, by learned potentials and a fit to DFT's volumes"}, "ground_state": {"method": "r²SCAN", "program": "dft", "energy_above_hull_meV_per_atom": 82, "magnetic_order": "antiferromagnetic"}, "notes_on_the_results": {"notes": ["The gap of these bands, 1.25 eV, is well under HSE06's, 2.54, but HSE06 can overstate the gaps of such compounds, so either may be the nearer.", "The magnetic cell is twice as large as the crystal's primitive cell. That folds the bands, so the next band can be the same one, brought from another wavevector.", "The remaining notes are on the crystal's structure and ground state.", "Without a U, the gap in r²SCAN of a compound with moments on an open d shell can be several times too narrow."], "on_the_method": {"known_error": "We have no test on magnets or on bands as narrow as its holes', whose masses depend strongly on the functional, and whose real carriers often hop as small polarons."}}, "run_times": {"this_property": ["r²SCAN single point with band energies, 6 runs (36 atoms, 128 k-points, spin-polarised): from 95 s (bands at 19 k-points) to 21 min (bands at 243 k-points) on 16 vCPUs (Intel Xeon), summing to 43 min.", "BoltzTraP2, band interpolation and Boltzmann transport (36 atoms, 20 bands, 468 irreducible k-points): 25 s on 4 vCPUs (AMD EPYC).", "Together these used 11 vCPU-hours."]}}